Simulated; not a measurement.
{"material": "Fdd2 Au₂O₃(110) on P4mm PbTiO₃(100)", "family": "junctions of semiconductors and insulators", "design": {"substrate": "PbTiO3", "film": "Au2O3", "fit": 1}, "method": "One abrupt interface between two stoichiometric slabs in vacuum, at 0 K, with the film strained to the substrate. Indices are on the axes of each space group's standard setting. Each crystal was relaxed beforehand in r²SCAN+rVV10 in VASP. The learned potential PET-MAD ranked its faces and endings, and with D3 chose the arrangement, and but for magnetic metals and some other magnets set the film's thinning and inner displacements and each slab's far face, which DFT holds as they are. r²SCAN+rVV10 in our DFT code (PAW, 480 eV, dipole correction) relaxed up to 6 Å on each side of the interface, and the same atoms of each slab alone, for up to three pairs of endings. The values are those of the pair with the highest work of separation less the cost of its two cuts, which is the potential's less what the bare slabs gain in DFT. Band edges are those of the unstrained bulk crystals in HSE06, plus any spin–orbit shift from r²SCAN in VASP, lined up by the atoms' potentials in each slab's middle, and followed to the interface along any field there.", "check_against_measurements": {"summary": "The valence offsets were compared with published measurements on 103 pairs, whatever face was measured, and the conduction offsets on 40, many of them derived from measured gaps. They were 0.91 and 0.93 eV off (root mean square). Half of the valence offsets were within 0.38 eV, but 19 missed by over 1 eV, and the worst by 3.9 eV. Sorted afterwards, those with a face that is said to be made neutral by a partly filled plane, or with a warning of a field, did no better than predicting no change, and those with a gap of over 6 eV were about 1.2 eV off. The work and the dipole are unchecked. About a fifth of the library was added after this comparison: most of its magnets, ordered alloys and semimetals, every crystal of over 24 atoms, and those with Pr, Nd or a noble gas.", "properties": {"valence offset": {"bar": "missed, with a mean error in a change of 0.92 eV, against a bar of 0.35 and 1.76 for predicting no change", "least_change_taken_as_resolved": "0.95 eV"}, "conduction offset": {"bar": "missed, with a mean error in a change of 0.70 eV, against a bar of 0.35 and 1.42 for predicting no change", "least_change_taken_as_resolved": "0.95 eV"}}}, "known_limit": "Our DFT code often warns that a k-mesh, which is shifted off Γ, lacks the crystal's symmetry. For 107 bulk crystals with that warning, the HSE06 gaps were within 0.1 eV of VASP's. Its effect on the slabs is untested.", "warnings": ["Nothing tests how far the two crystals would react in time, or whether this interface could be grown. Other faces, endings or oxygen contents can give very different values."], "caution": "Some of these results are doubtful; see the notes after them.", "substrate": {"formula": "PbTiO3", "space_group": "P4mm", "lattice_lengths_A": [3.895, 3.895, 4.133], "face": "(100)", "cells_in_the_ending": 1, "outer_planes_before_relaxing": "TiO₂, PbO at 1.9 Å", "on_the_relaxed_bare_face": "each element's outermost atom lies at a depth of 0.0 Å for O, 0.2 Å for Ti and 1.7 Å for Pb", "hse06_gap_eV": 2.86, "r2scan_rvv10_gap_without_spin_orbit_coupling_eV": 2.0, "spin_orbit_coupling_included": true, "bare_ionisation_energy_eV": 6.21, "bare_electron_affinity_eV": 3.35}, "film": {"formula": "Au2O3", "space_group": "Fdd2", "lattice_lengths_A": [10.542, 12.862, 3.847], "face": "(110)", "cells_in_the_ending": 1, "outer_planes_before_relaxing": "O, Au at 0.7 Å, AuO₂ at 1.4 Å, AuO₂ at 2.7 Å (the cut goes through a plane of O₂, and leaves it partly filled, with O)", "on_the_relaxed_bare_face": "each element's outermost atom lies at a depth of 0.0 Å for O and 0.4 Å for Au", "note": "The lattice lengths are the unstrained crystal's, and the bare levels the strained film's.", "hse06_gap_eV": 2.5, "r2scan_rvv10_gap_without_spin_orbit_coupling_eV": 1.28, "spin_orbit_coupling_included": true, "bare_ionisation_energy_eV": 7.29, "bare_electron_affinity_eV": 4.79}, "fit": "1 cell of Au₂O₃(110) on 2 of PbTiO₃(100), with [001] along [010], in 32.2 Å² and 110 atoms; the film is strained by +1.3% and −0.6% in the plane and −0.2% along its normal", "values": {"valence_offset_eV": -1.05, "conduction_offset_eV": -1.41, "work_of_separation_J_per_m2": 1.89, "shortest_distance_across_A": 1.84, "interface_dipole_eV": 0.04, "alignment": "staggered (type II), with the lower conduction edge in Au₂O₃ and the higher valence edge in PbTiO₃"}, "standard_errors": {}, "definitions": {"valence_offset_eV": "The film's valence edge less the substrate's.", "conduction_offset_eV": "The film's conduction edge less the substrate's.", "work_of_separation_J_per_m2": "The energy to part the interface into two relaxed slabs, with the film still strained.", "shortest_distance_across_A": "The shortest distance between an atom of the substrate and one of the film.", "interface_dipole_eV": "How far joining raises the film's levels against the substrate's, from where a common vacuum level puts them."}, "search": ["the learned potential PET-MAD, with D3's dispersion, relaxed 32 placings of 2 pairs of endings, and has a work of separation of 1.96 J/m² for this one", "PbTiO₃ ends, before relaxing and in one cell of its face, in TiO₂, PbO at 1.9 Å", "Au₂O₃ ends, before relaxing and in one cell of its face, in O, Au at 0.7 Å, AuO₂ at 1.4 Å, AuO₂ at 2.7 Å (the cut goes through a plane of O₂, and leaves it partly filled, with O)"], "other_endings": ["in the same DFT with PbTiO₃ ending in PbO, TiO₂ at 1.9 Å, which ranks 0.19 J/m² behind: valence offset −0.47 eV, conduction offset −0.83 eV, dipole +1.69 eV and work of separation 1.71 J/m², with a bare ionisation energy of 5.13 eV for PbTiO₃ and Au–O nearest across (its joined cell's furthest atom, of Pb, moved 1.24 Å; less sure, for a field in a slab, next to no gap in the joined cell, states deep in a bare slab's gap and a rearranged joined cell)"], "bonding": "shortest distance across 1.84 Å (O–Ti, the film's atom first); contacts within 1.17 times their covalent radii and 0.7 Å of both atoms' shortest: O–Ti 6.2 per nm² at 1.84–2.09 Å, Au–O 6.2 per nm² at 2.00–2.03 Å", "structure": {"cell_A": [[3.895, 0.0, 0.0], [0.0, 8.266, 0.0], [0.0, 0.0, 56.0]], "symbols": "Pb O Ti O O Pb O Ti O O Pb O Ti O O Pb O Ti O O Pb O Ti O O Pb O Ti O O Pb O Ti O O Pb O Ti O O Pb O Ti O O Pb O Ti O O O Au O Au O O Au O Au O O Au O Au O O Au O Au O O Au O Au O O Au O Au O O Au O Au O O Au O Au O O Au O Au O O Au O Au O O Au O Au O O Au O Au O", "substrate_atoms": 50, "positions_from_the_learned_potential_A": [[0.01, 8.09, 6.53], [1.95, 2.58, 6.52], [1.95, 2.21, 8.37], [1.94, 0.44, 8.38], [3.89, 2.58, 8.4], [0.01, 8.25, 10.4], [1.94, 2.56, 10.37], [1.95, 2.23, 12.31], [1.95, 0.44, 12.31], [0.0, 2.54, 12.31], [0.0, 0.02, 14.25], [1.95, 2.54, 14.25], [1.95, 2.23, 16.2], [1.95, 0.44, 16.2], [0.0, 2.54, 16.2], [0.0, 0.02, 18.15], [1.95, 2.54, 18.15], [1.97, 2.18, 20.07], [1.96, 0.43, 19.97], [3.89, 2.53, 20.08], [3.85, 8.1, 22.39], [1.91, 2.2, 22.09], [1.89, 2.43, 23.82], [2.17, 0.66, 24.43], [3.86, 2.67, 24.25], [0.01, 3.96, 6.53], [1.95, 6.71, 6.52], [1.95, 6.35, 8.37], [1.94, 4.57, 8.38], [3.89, 6.71, 8.4], [0.01, 4.12, 10.4], [1.94, 6.69, 10.37], [1.95, 6.36, 12.31], [1.95, 4.58, 12.31], [0.0, 6.68, 12.31], [0.0, 4.15, 14.25], [1.95, 6.68, 14.25], [1.95, 6.36, 16.2], [1.95, 4.58, 16.2], [0.0, 6.68, 16.2], [0.0, 4.15, 18.15], [1.95, 6.68, 18.15], [1.93, 6.43, 20.13], [1.97, 4.61, 20.16], [0.01, 6.68, 20.09], [3.84, 4.54, 22.0], [1.98, 6.73, 22.01], [1.73, 5.94, 24.58], [2.01, 4.4, 23.57], [0.06, 6.43, 24.01], [3.21, 5.63, 49.48], [3.37, 3.9, 48.56], [2.58, 8.22, 48.33], [1.95, 6.37, 48.16], [1.42, 4.24, 48.12], [3.55, 2.45, 47.08], [0.04, 0.47, 46.97], [0.56, 6.83, 46.72], [1.08, 3.64, 46.16], [1.35, 0.91, 45.53], [2.33, 5.01, 45.51], [1.09, 6.36, 44.8], [0.63, 3.23, 44.25], [0.12, 1.3, 44.05], [3.54, 7.6, 44.0], [1.6, 5.74, 42.94], [2.07, 3.77, 42.89], [2.59, 1.85, 42.65], [3.04, 7.0, 42.14], [3.32, 4.2, 41.43], [0.4, 0.06, 41.43], [3.04, 1.39, 40.72], [2.58, 6.55, 40.21], [2.07, 4.62, 39.98], [1.6, 2.65, 39.93], [3.54, 0.8, 38.87], [0.12, 7.09, 38.82], [0.64, 5.17, 38.59], [1.09, 2.06, 38.07], [1.37, 7.52, 37.37], [2.35, 3.38, 37.36], [1.09, 4.72, 36.65], [0.64, 1.6, 36.14], [0.12, 7.94, 35.91], [3.54, 5.97, 35.86], [1.6, 4.12, 34.8], [2.07, 2.15, 34.75], [2.59, 0.22, 34.52], [3.04, 5.38, 34.01], [3.32, 2.57, 33.3], [0.4, 6.7, 33.29], [3.04, 8.04, 32.58], [2.58, 4.92, 32.07], [2.07, 3.0, 31.84], [1.6, 1.03, 31.79], [3.54, 7.44, 30.74], [0.1, 5.46, 30.68], [0.64, 3.53, 30.45], [1.1, 0.42, 29.93], [1.28, 5.93, 29.18], [2.38, 1.72, 29.2], [1.14, 3.08, 28.53], [0.62, 8.25, 27.99], [3.86, 6.34, 27.79], [3.45, 4.34, 27.87], [1.83, 2.43, 26.61], [1.91, 0.42, 26.41], [2.46, 6.78, 26.27], [3.49, 3.54, 26.05], [1.04, 4.84, 25.86]], "relaxed_positions_A": [[0.01, 8.09, 6.53], [1.95, 2.58, 6.52], [1.95, 2.21, 8.37], [1.94, 0.44, 8.38], [3.89, 2.58, 8.4], [0.01, 8.25, 10.4], [1.94, 2.56, 10.37], [1.95, 2.23, 12.31], [1.95, 0.44, 12.31], [0.0, 2.54, 12.31], [0.0, 0.02, 14.25], [1.95, 2.54, 14.25], [1.95, 2.23, 16.2], [1.95, 0.44, 16.2], [0.0, 2.54, 16.2], [0.0, 0.02, 18.15], [1.95, 2.54, 18.15], [1.94, 2.18, 20.06], [1.95, 0.43, 19.99], [3.89, 2.54, 20.11], [3.85, 8.1, 22.37], [1.92, 2.2, 22.1], [1.88, 2.45, 23.81], [2.17, 0.67, 24.44], [3.85, 2.69, 24.25], [0.01, 3.96, 6.53], [1.95, 6.71, 6.52], [1.95, 6.35, 8.37], [1.94, 4.57, 8.38], [3.89, 6.71, 8.4], [0.01, 4.12, 10.4], [1.94, 6.69, 10.37], [1.95, 6.36, 12.31], [1.95, 4.58, 12.31], [0.0, 6.68, 12.31], [0.0, 4.15, 14.25], [1.95, 6.68, 14.25], [1.95, 6.36, 16.2], [1.95, 4.58, 16.2], [0.0, 6.68, 16.2], [0.0, 4.15, 18.15], [1.95, 6.68, 18.15], [1.93, 6.44, 20.13], [1.96, 4.61, 20.18], [0.01, 6.67, 20.13], [3.83, 4.52, 21.92], [1.98, 6.74, 22.02], [1.74, 5.95, 24.52], [2.0, 4.4, 23.56], [0.06, 6.43, 24.0], [3.24, 5.63, 49.45], [3.4, 3.9, 48.53], [2.6, 8.21, 48.31], [1.97, 6.37, 48.14], [1.45, 4.24, 48.09], [3.58, 2.45, 47.05], [0.06, 0.46, 46.94], [0.59, 6.82, 46.69], [1.11, 3.63, 46.13], [1.37, 0.9, 45.5], [2.36, 5.0, 45.49], [1.11, 6.35, 44.78], [0.66, 3.22, 44.23], [0.15, 1.3, 44.02], [3.57, 7.59, 43.97], [1.62, 5.74, 42.91], [2.1, 3.77, 42.86], [2.61, 1.84, 42.63], [3.06, 6.99, 42.12], [3.35, 4.19, 41.41], [0.43, 0.06, 41.4], [3.06, 1.39, 40.69], [2.61, 6.54, 40.18], [2.1, 4.62, 39.95], [1.62, 2.65, 39.9], [3.57, 0.79, 38.84], [0.15, 7.09, 38.79], [0.67, 5.16, 38.56], [1.12, 2.05, 38.05], [1.4, 7.51, 37.34], [2.37, 3.38, 37.33], [1.11, 4.71, 36.63], [0.66, 1.6, 36.11], [0.15, 7.94, 35.88], [3.57, 5.97, 35.83], [1.62, 4.12, 34.77], [2.1, 2.14, 34.73], [2.61, 0.22, 34.49], [3.06, 5.37, 33.98], [3.35, 2.57, 33.27], [0.43, 6.7, 33.26], [3.06, 8.03, 32.56], [2.61, 4.92, 32.05], [2.1, 2.99, 31.82], [1.62, 1.02, 31.76], [3.57, 7.43, 30.71], [0.13, 5.46, 30.65], [0.67, 3.53, 30.42], [1.12, 0.42, 29.91], [1.31, 5.93, 29.17], [2.39, 1.71, 29.18], [1.17, 3.08, 28.5], [0.64, 8.26, 28.0], [3.91, 6.35, 27.77], [3.49, 4.34, 27.86], [1.83, 2.43, 26.6], [1.93, 0.42, 26.41], [2.48, 6.79, 26.28], [3.49, 3.58, 26.04], [1.05, 4.87, 25.85]], "largest_force_eV_per_A": 0.027}, "notes_on_the_results": {"warnings": ["Alone, the slab of Au₂O₃ has states deep in its gap, as a face that isn't fully reconstructed does. Its bare levels, the dipole and the work may therefore be far from a real surface's, and so may the line-up where the crystals hardly bond.", "The crystals have begun to react or mix, and the values include that. These atoms have lost at least half of their shortest bonds to their own crystal, and are bonded to the other: 1 Ti of PbTiO₃ (from O to O)."]}, "run_times": ["structure search with the learned potential PET-MAD and D3 (110 atoms): 216 s on 16 vCPUs (Intel Xeon).", "r²SCAN+rVV10 potentials and edges of a bulk crystal in our DFT code, 2 runs (5 to 10 atoms): 4 to 10 s each on 16 vCPUs (AMD EPYC).", "HSE06 band edges of a bulk crystal in our DFT code, 2 runs (5 to 10 atoms): 10 to 13 s each on 16 vCPUs (AMD EPYC).", "r²SCAN+rVV10 relaxation of a slab in our DFT code, 5 runs (50 to 110 atoms): 36 to 1,123 s each on 16 vCPUs (Intel Xeon).", "r²SCAN+rVV10 single point of a slab in our DFT code, 5 runs (50 to 110 atoms): 36 to 398 s each on 16 vCPUs (AMD EPYC, Intel Xeon)."]}